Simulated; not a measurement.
{"material": "Im-3m Mo(110) on P-3m1 SrMg₂Sb₂(0001)", "family": "metals on semiconductors and insulators", "design": {"substrate": "SrMg2Sb2", "film": "Mo", "fit": 1}, "method": "One abrupt interface between two stoichiometric slabs in vacuum, at 0 K, with the film strained to the substrate. Each crystal was relaxed beforehand in r²SCAN+rVV10 in VASP. The learned potential PET-MAD ranked its faces and endings, and with D3 chose the arrangement, and but for a ferromagnet set the film's thinning and inner displacements and each slab's far face, which DFT holds as they are. r²SCAN+rVV10 in our DFT code (PAW, 480 eV, dipole correction) relaxed up to 6 Å on each side of the interface, and the same atoms of each slab alone, for up to three pairs of endings. The values are those of the pair with the highest work of separation less what its two cuts cost in the potential. Band edges are those of the unstrained bulk crystals in HSE06, plus any spin–orbit shift from r²SCAN in VASP, lined up by the atoms' potentials in each slab's middle, and followed to the interface along any field there.", "check_against_measurements": {"summary": "The barriers were compared with published measurements on 249 pairs, whatever face was measured and with a pair's two barriers related by its measured gap, and were 0.45 eV off for electrons and 0.53 for holes (root mean square), with the largest misses on wide gaps. Their differences between two substrates under one metal beat predicting none, though for electrons only narrowly without the gaps of over 5 eV, but those between two metals on one substrate didn't: they were 0.44 eV off against 0.38, though 70% of those measured at 0.2 eV or more had the right sign. The works were compared with those of 62 pairs, mostly from liquid drops on ceramics or glass and then raised by 28% (the median by which the solid metals' calculated surface energies exceed their liquids' measured surface tensions), and were 0.76 J/m² too high on average, most of all on nitrides, SiC and diamond, and their differences were worse than predicting none (1.04 against 0.54 J/m²). The dipole is unchecked. Where two metals' barriers were calculated to differ by 0.65 eV or more, the measured difference was typically a third of that, so a ranking of metals is the calculation's, and may not hold in real contacts. The 25 electron barriers that were calculated at 0.6 eV or less, with 1.5 eV or more for holes, were 0.5 eV too low on average. About a fifth of the library was added after this comparison: most of its magnets, ordered alloys and semimetals, every crystal of over 24 atoms, and those with Pr, Nd or a noble gas. Eleven electron barriers with those metals, seven of them Cr's, were then 0.77 eV off, or 0.43 without Cr on BN, which was 2.2 eV too low. Three more were stopped unfinished.", "properties": {"electron barrier": {"bar": "missed, with an error in a change of substrate of 0.63 eV, against a bar of 0.40 and 1.31 for predicting no change", "least_change_taken_as_resolved": "0.65 eV"}, "hole barrier": {"bar": "missed, with an error in a change of substrate of 0.80 eV, against a bar of 0.40 and 1.71 for predicting no change", "least_change_taken_as_resolved": "0.8 eV"}}, "failed": {"a barrier's change between two metals on one substrate": "an error of 0.44 eV, against a bar of 0.40 and 0.38 for predicting no change", "work of separation": "an error in a change of 1.04 J/m², against a bar of 0.45 and 0.54 for predicting no change"}}, "warnings": ["Nothing tests whether the two crystals would react, or whether this interface could be grown. Other faces, endings or oxygen contents can give very different values."], "caution": "Some of these results are doubtful; see the notes after them.", "substrate": {"formula": "SrMg2Sb2", "space_group": "P-3m1", "lattice_lengths_A": [4.714, 4.714, 7.824], "face": "(0001)", "cells_in_the_ending": 1, "outer_planes_before_relaxing": "Mg, Sb at 0.9 Å, Sr at 2.9 Å", "hse06_gap_eV": 1.29, "spin_orbit_coupling_included": true, "bare_ionisation_energy_eV": 4.08, "bare_electron_affinity_eV": 2.78}, "film": {"formula": "Mo", "space_group": "Im-3m", "lattice_lengths_A": [3.149, 3.149, 3.149], "face": "(110)", "cells_in_the_ending": 1, "outer_planes_before_relaxing": "Mo, Mo at 2.2 Å", "bare_work_function_eV": 4.66}, "fit": "11 cells of Mo(110) on 4 of SrMg₂Sb₂(0001), with [1-15] along [1-100], in 77.0 Å² and 126 atoms; the film is strained by +3.2% and −3.3% in the plane and −0.1% along its normal", "values": {"electron_barrier_eV": 0.11, "hole_barrier_eV": 1.18, "work_of_separation_J_per_m2": 1.83, "shortest_distance_across_A": 2.67, "interface_dipole_eV": 1.77}, "standard_errors": {}, "definitions": {"electron_barrier_eV": "The substrate's conduction edge less the Fermi level.", "hole_barrier_eV": "The Fermi level less the substrate's valence edge.", "work_of_separation_J_per_m2": "The energy to part the interface into two relaxed slabs, with the film still strained.", "shortest_distance_across_A": "The shortest distance between an atom of the substrate and one of the film.", "interface_dipole_eV": "How far joining raises the film's levels against the substrate's, from where a common vacuum level puts them."}, "search": ["the learned potential PET-MAD, with D3's dispersion, relaxed 32 placings, and has a work of separation of 1.96 J/m² for this one", "SrMg₂Sb₂ ends, before relaxing and in one cell of its face, in Mg, Sb at 0.9 Å, Sr at 2.9 Å"], "other_endings": [], "bonding": "shortest distance across 2.67 Å (Mo–Mg, the film's atom first); contacts within 1.17 times their covalent radii and 0.7 Å of both atoms' shortest: Mo–Mg 16.9 per nm² at 2.67–3.39 Å, Mo–Sb 13.0 per nm² at 2.91–3.31 Å", "structure": {"cell_A": [[0.0, 8.164, 0.0], [-9.427, 0.0, 0.0], [0.0, 0.0, 48.0]], "symbols": "Mg Sb Sr Sb Mg Mg Sb Sr Sb Mg Mg Sb Sr Sb Mg Mg Sb Sr Sb Mg Mg Sb Sr Sb Mg Mg Sb Sr Sb Mg Mg Sb Sr Sb Mg Mg Sb Sr Sb Mg Mg Sb Sr Sb Mg Mg Sb Sr Sb Mg Mg Sb Sr Sb Mg Mg Sb Sr Sb Mg Mo Mo Mo Mo Mo Mo Mo Mo Mo Mo Mo Mo Mo Mo Mo Mo Mo Mo Mo Mo Mo Mo Mo Mo Mo Mo Mo Mo Mo Mo Mo Mo Mo Mo Mo Mo Mo Mo Mo Mo Mo Mo Mo Mo Mo Mo Mo Mo Mo Mo Mo Mo Mo Mo Mo Mo Mo Mo Mo Mo Mo Mo Mo Mo Mo Mo", "substrate_atoms": 60, "positions_from_the_learned_potential_A": [[-2.36, 1.36, 6.98], [-4.72, 2.72, 7.54], [-4.71, 0.0, 9.65], [-2.36, 1.36, 11.64], [-4.71, 2.72, 12.53], [-2.36, 1.36, 14.54], [-4.71, 2.72, 15.43], [-4.71, 0.0, 17.45], [-2.36, 1.36, 19.46], [-4.71, 2.72, 20.36], [-2.36, 1.36, 22.36], [-4.71, 2.72, 23.26], [-4.73, 0.02, 25.21], [-2.83, 1.64, 27.34], [-5.1, 3.18, 27.77], [-4.72, 5.45, 6.98], [-7.07, 6.81, 7.54], [-7.07, 4.08, 9.65], [-4.71, 5.44, 11.64], [-7.07, 6.8, 12.53], [-4.71, 5.44, 14.54], [-7.07, 6.8, 15.43], [-7.07, 4.08, 17.45], [-4.71, 5.44, 19.46], [-7.07, 6.8, 20.36], [-4.71, 5.44, 22.36], [-7.07, 6.8, 23.26], [-7.16, 4.03, 25.17], [-4.24, 5.75, 27.44], [-6.87, 6.48, 27.75], [-7.07, 1.36, 6.98], [-0.0, 2.72, 7.54], [-9.42, 0.0, 9.65], [-7.07, 1.36, 11.64], [-0.0, 2.72, 12.53], [-7.07, 1.36, 14.54], [-0.0, 2.72, 15.43], [0.0, 0.0, 17.45], [-7.07, 1.36, 19.46], [-0.0, 2.72, 20.36], [-7.07, 1.36, 22.36], [-0.0, 2.72, 23.26], [-9.36, 8.13, 25.12], [-7.08, 1.12, 27.49], [-0.18, 2.25, 27.77], [-0.0, 5.45, 6.98], [-2.36, 6.81, 7.54], [-2.35, 4.08, 9.65], [-9.43, 5.44, 11.64], [-2.36, 6.8, 12.53], [-9.43, 5.44, 14.54], [-2.36, 6.8, 15.43], [-2.36, 4.08, 17.45], [-9.43, 5.44, 19.46], [-2.36, 6.8, 20.36], [-9.43, 5.44, 22.36], [-2.36, 6.8, 23.26], [-2.31, 4.15, 25.27], [-9.36, 5.15, 27.67], [-1.86, 7.28, 27.79], [-9.14, 1.9, 41.02], [-0.14, 3.38, 38.91], [-9.14, 1.89, 36.68], [-0.15, 3.37, 34.48], [-9.13, 1.88, 32.21], [-0.14, 3.47, 30.19], [-1.42, 7.83, 41.02], [-1.85, 1.15, 38.91], [-1.43, 7.83, 36.68], [-1.85, 1.15, 34.47], [-1.42, 7.84, 32.24], [-1.82, 1.14, 30.01], [-6.57, 1.15, 41.02], [-6.99, 2.63, 38.91], [-6.57, 1.15, 36.68], [-6.99, 2.64, 34.48], [-6.57, 1.15, 32.2], [-6.98, 2.65, 30.01], [-8.28, 7.09, 41.02], [-8.71, 0.41, 38.91], [-8.28, 7.09, 36.68], [-8.7, 0.41, 34.47], [-8.27, 7.1, 32.25], [-8.72, 0.43, 29.99], [-0.57, 4.86, 41.02], [-0.99, 6.34, 38.91], [-0.57, 4.86, 36.68], [-1.0, 6.35, 34.48], [-0.58, 4.86, 32.3], [-0.98, 6.33, 30.16], [-4.0, 0.41, 41.02], [-4.42, 1.89, 38.91], [-4.0, 0.41, 36.68], [-4.42, 1.89, 34.47], [-3.98, 0.41, 32.23], [-4.39, 1.83, 30.07], [-5.71, 6.35, 41.02], [-6.14, 7.83, 38.91], [-5.71, 6.35, 36.68], [-6.13, 7.83, 34.47], [-5.71, 6.35, 32.24], [-6.14, 7.88, 30.11], [-7.42, 4.12, 41.02], [-7.85, 5.6, 38.91], [-7.43, 4.12, 36.68], [-7.85, 5.61, 34.48], [-7.4, 4.12, 32.27], [-7.85, 5.59, 30.17], [-3.14, 5.61, 41.02], [-3.57, 7.09, 38.91], [-3.14, 5.6, 36.68], [-3.57, 7.08, 34.47], [-3.15, 5.58, 32.2], [-3.58, 7.06, 30.09], [-4.85, 3.38, 41.02], [-5.28, 4.86, 38.91], [-4.85, 3.38, 36.68], [-5.27, 4.86, 34.47], [-4.86, 3.37, 32.2], [-5.33, 4.87, 30.03], [-2.28, 2.64, 41.02], [-2.71, 4.12, 38.91], [-2.28, 2.64, 36.68], [-2.72, 4.11, 34.47], [-2.29, 2.64, 32.2], [-2.71, 4.12, 30.03]], "relaxed_positions_A": [[-2.36, 1.36, 6.98], [-4.72, 2.72, 7.54], [-4.71, 0.0, 9.65], [-2.36, 1.36, 11.64], [-4.71, 2.72, 12.53], [-2.36, 1.36, 14.54], [-4.71, 2.72, 15.43], [-4.71, 0.0, 17.45], [-2.36, 1.36, 19.46], [-4.71, 2.72, 20.36], [-2.36, 1.36, 22.36], [-4.71, 2.72, 23.26], [-4.73, 0.02, 25.26], [-2.73, 1.62, 27.3], [-5.06, 3.11, 27.83], [-4.72, 5.45, 6.98], [-7.07, 6.81, 7.54], [-7.07, 4.08, 9.65], [-4.71, 5.44, 11.64], [-7.07, 6.8, 12.53], [-4.71, 5.44, 14.54], [-7.07, 6.8, 15.43], [-7.07, 4.08, 17.45], [-4.71, 5.44, 19.46], [-7.07, 6.8, 20.36], [-4.71, 5.44, 22.36], [-7.07, 6.8, 23.26], [-7.15, 4.03, 25.25], [-4.28, 5.7, 27.46], [-6.88, 6.54, 27.79], [-7.07, 1.36, 6.98], [-0.0, 2.72, 7.54], [-9.42, 0.0, 9.65], [-7.07, 1.36, 11.64], [0.0, 2.72, 12.53], [-7.07, 1.36, 14.54], [0.0, 2.72, 15.43], [0.0, 0.0, 17.45], [-7.07, 1.36, 19.46], [0.0, 2.72, 20.36], [-7.07, 1.36, 22.36], [0.0, 2.72, 23.26], [-9.39, 8.13, 25.18], [-7.08, 1.17, 27.46], [-0.14, 2.3, 27.83], [-0.0, 5.45, 6.98], [-2.36, 6.81, 7.54], [-2.35, 4.08, 9.65], [-9.43, 5.44, 11.64], [-2.36, 6.8, 12.53], [-9.43, 5.44, 14.54], [-2.36, 6.8, 15.43], [-2.36, 4.08, 17.45], [-9.43, 5.44, 19.46], [-2.36, 6.8, 20.36], [-9.43, 5.44, 22.36], [-2.36, 6.8, 23.26], [-2.31, 4.15, 25.27], [-9.38, 5.19, 27.67], [-1.92, 7.25, 27.84], [-9.14, 1.9, 41.09], [-0.14, 3.38, 38.98], [-9.14, 1.9, 36.75], [-0.14, 3.37, 34.53], [-9.14, 1.88, 32.27], [-0.13, 3.48, 30.22], [-1.43, 7.84, 41.09], [-1.85, 1.16, 38.98], [-1.43, 7.84, 36.75], [-1.85, 1.16, 34.51], [-1.43, 7.85, 32.3], [-1.82, 1.16, 30.05], [-6.57, 1.16, 41.09], [-6.99, 2.64, 38.98], [-6.57, 1.16, 36.75], [-7.0, 2.64, 34.51], [-6.56, 1.17, 32.27], [-7.0, 2.62, 30.06], [-8.28, 7.1, 41.09], [-8.71, 0.41, 38.98], [-8.28, 7.1, 36.75], [-8.71, 0.42, 34.51], [-8.28, 7.11, 32.3], [-8.73, 0.43, 30.06], [-0.57, 4.87, 41.09], [-1.0, 6.35, 38.98], [-0.57, 4.87, 36.75], [-1.01, 6.36, 34.51], [-0.59, 4.87, 32.35], [-0.98, 6.32, 30.2], [-4.0, 0.42, 41.09], [-4.42, 1.9, 38.98], [-4.0, 0.42, 36.75], [-4.42, 1.9, 34.51], [-3.99, 0.41, 32.31], [-4.37, 1.85, 30.17], [-5.71, 6.36, 41.09], [-6.14, 7.84, 38.98], [-5.71, 6.35, 36.75], [-6.14, 7.84, 34.52], [-5.72, 6.35, 32.3], [-6.14, 7.91, 30.17], [-7.42, 4.13, 41.09], [-7.85, 5.61, 38.98], [-7.43, 4.13, 36.75], [-7.85, 5.61, 34.52], [-7.41, 4.14, 32.31], [-7.85, 5.59, 30.19], [-3.14, 5.61, 41.09], [-3.57, 7.09, 38.98], [-3.14, 5.61, 36.75], [-3.58, 7.1, 34.51], [-3.15, 5.6, 32.26], [-3.61, 7.04, 30.13], [-4.85, 3.39, 41.09], [-5.28, 4.87, 38.98], [-4.86, 3.38, 36.75], [-5.28, 4.87, 34.51], [-4.86, 3.37, 32.27], [-5.31, 4.89, 30.06], [-2.28, 2.64, 41.09], [-2.71, 4.12, 38.98], [-2.28, 2.64, 36.75], [-2.72, 4.12, 34.52], [-2.28, 2.65, 32.27], [-2.74, 4.1, 30.11]], "largest_force_eV_per_A": 0.071}, "notes_on_the_results": {"known_limit": "Against measurements of liquid metals on crystals with a gap, this method's works of separation did worse than predicting no change. They are those of ideal, clean faces, and can be many times the measured ones, above all on diamond, SiC and nitrides. "}, "run_times": ["structure search with the learned potential PET-MAD and D3 (126 atoms): 102 s on 16 vCPUs (AMD EPYC).", "r²SCAN+rVV10 potentials and edges of a bulk crystal in our DFT code (5 atoms): 6 s on 16 vCPUs (AMD EPYC).", "HSE06 band edges of a bulk crystal in our DFT code (5 atoms): 12 s on 16 vCPUs (AMD EPYC).", "r²SCAN+rVV10 relaxation of a slab in our DFT code, 3 runs (60 to 126 atoms): 52 to 446 s each on 16 vCPUs (Intel Xeon).", "r²SCAN+rVV10 single point of a slab in our DFT code, 3 runs (60 to 126 atoms): 37 to 392 s each on 16 vCPUs (AMD EPYC, Intel Xeon)."]}